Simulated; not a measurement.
{"series": "Local modes of B_C–B_Si in 4H-SiC, by charge", "what_changes": "the charge", "about": "These values are gathered from the members' own records, and the series may have further members that aren't given here. A pair of members is compared in the methods that have both. The methods disagree on it if two put it in opposite orders, each by more than any stated margin, and it's otherwise too close to tell if one is within that margin. Signs are counted likewise. A percentage is null where the mean size is within the margin. Agreement between methods doesn't show that they're right.", "quantities": [{"quantity": "the harmonic wavenumber of the highest local vibrational mode of the defect's light atoms and their neighbours, in cm⁻¹", "methods_and_checks": ["Plane-wave PAW DFT in VASP, by finite displacements, in cells of 64 to 224 sites. Each method relaxes the defect itself, on one fixed lattice. A mode counts as local only outside the host's phonon bands, so a defect with none may still vibrate faster than one whose mode lies in a gap between them. Another method's value is for the mode that is highest in r²SCAN, though it may not be that method's own highest. It's r²SCAN's value times their ratio, which may be from a smaller cell or fewer k-points. A small v is a vacancy. For modes of heavier atoms, r²SCAN passed a check against 45 measured lines in semiconductors, with none in an oxide. It found no mode for one. Its harmonic values of the rest were 2.0% off on average and 9% at worst, and its changes between defects in one host were 8% off, with the right sign in 269 of the 270 that were over 3%. HSE06 was about 2% off, and PBEsol and RPBE 3 to 4% too low."], "members": [{"member": "-1", "note": "In r²SCAN it lies in the gap between the host's phonon bands, from 627 to 740 cm⁻¹. The light atom with the largest share is B (18%), which is nearest to C at 1.70 Å and C at 1.70 Å.", "r²SCAN": 718.0, "HSE06": 730.0, "PBEsol": 709.0, "RPBE": 713.0}, {"member": "0", "note": "In r²SCAN it lies in the gap between the host's phonon bands, from 627 to 740 cm⁻¹. It's mostly a motion of the atoms about the light ones.", "r²SCAN": 691.0, "HSE06": 696.0, "PBEsol": 678.0, "RPBE": 684.0}], "agreement": {"margin": 10.0, "all methods": {"on_each_member's_sign": {"agree": 2, "disagree": 0}, "on_each_pair's_order": {"agree": 1, "disagree": 0}}, "HSE06 against r²SCAN": {"on_each_member's_sign": {"agree": 2, "disagree": 0}, "on_each_pair's_order": {"agree": 1, "disagree": 0}, "mean_difference": 8.5, "mean_absolute_difference_as_percent_of_the_mean_size": 1.2, "mean_absolute_difference_in_changes_between_members_as_percent_of_their_mean_size": 25.9}, "PBEsol against r²SCAN": {"on_each_member's_sign": {"agree": 2, "disagree": 0}, "on_each_pair's_order": {"agree": 1, "disagree": 0}, "mean_difference": -11.0, "mean_absolute_difference_as_percent_of_the_mean_size": 1.6, "mean_absolute_difference_in_changes_between_members_as_percent_of_their_mean_size": 14.8}, "RPBE against r²SCAN": {"on_each_member's_sign": {"agree": 2, "disagree": 0}, "on_each_pair's_order": {"agree": 1, "disagree": 0}, "mean_difference": -6.0, "mean_absolute_difference_as_percent_of_the_mean_size": 0.9, "mean_absolute_difference_in_changes_between_members_as_percent_of_their_mean_size": 7.4}}}]}